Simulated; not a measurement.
{"formula": "Co2PtS4", "space_group": "Fd-3m", "property": "plasma frequency and Fermi velocity", "method": {"name": "r²SCAN", "program": "The DFT code and BoltzTraP2 26.3.1", "known_error": "In our tests on 28 metals, its plasma frequencies missed the measured ones by 13% in the median and were mostly too high, most of all in the magnets Fe and FeSn, at 1.7 and 2.6 times the measured."}, "notes": ["BoltzTraP2 interpolated the bands from 104 irreducible k-points. The sums over the Fermi surface are at 300 K, without spin–orbit coupling. The plasma frequency is Drude's, unscreened. All electrons are taken to have one mean free path λ, which isn't calculated. Correlations that make electrons heavier are left out."], "structure": {"origin_choice": 2, "cell": {"a": 9.507}, "sites": [["Co", "16c", 0, 0, 0], ["Pt", "8b", 0.375, 0.375, 0.375], ["S", "32e", 0.2356, 0.2356, 0.2356]], "relaxed_in": "r²SCAN", "starting_structure": "a guess, made by putting other elements into another crystal's structure, and relaxing or resizing it with learned potentials"}, "values": {"plasma_frequency_eV": 3.25, "rms_fermi_velocity_1e5_m_per_s": 3.8, "resistivity_times_mean_free_path_1e-16_ohm_m2": 19.2}, "ground_state": {"method": "r²SCAN", "program": "dft", "energy_above_hull_meV_per_atom": 73, "magnetic_order": "none"}, "notes_on_the_results": {"notes": ["On their own k-mesh, these sums have 0.43 states per eV and atom at the Fermi level."]}, "run_times": {"this_property": ["r²SCAN single point with band energies, 2 runs (14 atoms, 6×6×6 k-mesh): 13 s (bands at 20 k-points) and 18 s (bands at 45 k-points) on 4 vCPUs (AMD EPYC).", "r²SCAN single point with band energies, 3 runs (14 atoms, 6×6×6 k-mesh): from 16 s to 22 s (both of those: bands at 320 k-points) on 16 vCPUs (AMD EPYC), summing to 56 s.", "BoltzTraP2, band interpolation and Boltzmann transport, 3 runs (14 atoms, 6 bands): from 3 s (104 irreducible k-points) to 5 s (45 irreducible k-points) on 4 vCPUs (AMD EPYC), summing to 13 s.", "Together these used 18 vCPU-minutes."]}}